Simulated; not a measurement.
{"material": "R-3m Sr₃V₂O₈(0001) on P6₃/mmc MgMoN₂(0001)", "family": "junctions of semiconductors and insulators", "design": {"substrate": "MgMoN2", "film": "Sr3V2O8", "fit": 1}, "method": "One abrupt interface between two stoichiometric slabs in vacuum, at 0 K, with the film strained to the substrate. Indices are on the axes of each space group's standard setting. Each crystal was relaxed beforehand in r²SCAN+rVV10 in VASP. The learned potential PET-MAD ranked its faces and endings, and with D3 chose the arrangement, and but for magnetic metals and some other magnets set the film's thinning and inner displacements and each slab's far face, which DFT holds as they are. r²SCAN+rVV10 in our DFT code (PAW, 480 eV, dipole correction) relaxed up to 6 Å on each side of the interface, and the same atoms of each slab alone, for up to three pairs of endings. The values are those of the pair with the highest work of separation less the cost of its two cuts, which is the potential's less what the bare slabs gain in DFT. Band edges are those of the unstrained bulk crystals in HSE06, plus any spin–orbit shift from r²SCAN in VASP, lined up by the atoms' potentials in each slab's middle, and followed to the interface along any field there.", "check_against_measurements": {"summary": "The valence offsets were compared with published measurements on 103 pairs, whatever face was measured, and the conduction offsets on 40, many of them derived from measured gaps. They were 0.91 and 0.93 eV off (root mean square). Half of the valence offsets were within 0.38 eV, but 19 missed by over 1 eV, and the worst by 3.9 eV. Sorted afterwards, those with a face that is said to be made neutral by a partly filled plane, or with a warning of a field, did no better than predicting no change, and those with a gap of over 6 eV were about 1.2 eV off. The work and the dipole are unchecked. About a fifth of the library was added after this comparison: most of its magnets, ordered alloys and semimetals, every crystal of over 24 atoms, and those with Pr, Nd or a noble gas.", "properties": {"valence offset": {"bar": "missed, with a mean error in a change of 0.92 eV, against a bar of 0.35 and 1.76 for predicting no change", "least_change_taken_as_resolved": "0.95 eV"}, "conduction offset": {"bar": "missed, with a mean error in a change of 0.70 eV, against a bar of 0.35 and 1.42 for predicting no change", "least_change_taken_as_resolved": "0.95 eV"}}}, "known_limit": "Our DFT code often warns that a k-mesh, which is shifted off Γ, lacks the crystal's symmetry. For 107 bulk crystals with that warning, the HSE06 gaps were within 0.1 eV of VASP's. Its effect on the slabs is untested.", "warnings": ["Nothing tests how far the two crystals would react in time, or whether this interface could be grown. Other faces, endings or oxygen contents can give very different values."], "caution": "Some of these results are doubtful; see the notes after them.", "substrate": {"formula": "MgMoN2", "space_group": "P6_3/mmc", "lattice_lengths_A": [2.906, 2.906, 10.504], "face": "(0001)", "cells_in_the_ending": 2, "outer_planes_before_relaxing": "Mg, N₂ at 1.3 Å, Mo₂ at 2.6 Å", "on_the_relaxed_bare_face": "each element's outermost atom lies at a depth of 0.0 Å for Mg, 1.1 Å for N and 2.4 Å for Mo", "hse06_gap_eV": 1.28, "r2scan_rvv10_gap_without_spin_orbit_coupling_eV": 0.87, "spin_orbit_coupling_included": true, "bare_ionisation_energy_eV": 3.22, "bare_electron_affinity_eV": 1.94}, "film": {"formula": "Sr3V2O8", "space_group": "R-3m", "lattice_lengths_A": [5.579, 5.579, 20.135], "face": "(0001)", "cells_in_the_ending": 1, "outer_planes_before_relaxing": "Sr, O₃ at 0.6 Å, V at 1.2 Å, SrO at 2.5 Å", "on_the_relaxed_bare_face": "each element's outermost atom lies at a depth of 0.0 Å for Sr, 0.1 Å for O and 1.0 Å for V", "note": "The lattice lengths are the unstrained crystal's, and the bare levels the strained film's.", "hse06_gap_eV": 5.23, "r2scan_rvv10_gap_without_spin_orbit_coupling_eV": 4.06, "spin_orbit_coupling_included": true, "bare_ionisation_energy_eV": 5.55, "bare_electron_affinity_eV": 0.32}, "fit": "1 cell of Sr₃V₂O₈(0001) on 4 of MgMoN₂(0001), with [2-1-10] along [1-210], in 29.3 Å² and 119 atoms; the film is strained by +4.2% and +4.2% in the plane and −2.4% along its normal", "values": {"valence_offset_eV": -4.72, "conduction_offset_eV": -0.77, "work_of_separation_J_per_m2": 2.21, "shortest_distance_across_A": 2.09, "interface_dipole_eV": -2.39, "alignment": "staggered (type II), with the lower conduction edge in Sr₃V₂O₈ and the higher valence edge in MgMoN₂"}, "standard_errors": {"valence_offset_eV": 0.2, "conduction_offset_eV": 0.2, "interface_dipole_eV": 0.2}, "definitions": {"valence_offset_eV": "The film's valence edge less the substrate's.", "conduction_offset_eV": "The film's conduction edge less the substrate's.", "work_of_separation_J_per_m2": "The energy to part the interface into two relaxed slabs, with the film still strained.", "shortest_distance_across_A": "The shortest distance between an atom of the substrate and one of the film.", "interface_dipole_eV": "How far joining raises the film's levels against the substrate's, from where a common vacuum level puts them.", "standard_errors": "Rough allowances for tied endings, a field in a slab, charge in r²SCAN's bands or a semimetal's gap on the k-mesh. They aren't statistical, and leave out the method's own error."}, "search": ["the learned potential PET-MAD, with D3's dispersion, relaxed 32 placings, and has a work of separation of 2.65 J/m² for this one", "MgMoN₂(0001) is made neutral by a partly filled outer plane, and ends, before relaxing and in 2 cells of its face, in Mg, N₂ at 1.3 Å, Mo₂ at 2.6 Å", "Sr₃V₂O₈ ends, before relaxing and in one cell of its face, in Sr, O₃ at 0.6 Å, V at 1.2 Å, SrO at 2.5 Å"], "other_endings": [], "bonding": "shortest distance across 2.09 Å (O–Mg, the film's atom first); contacts within 1.17 times their covalent radii and 0.7 Å of both atoms' shortest: O–Mg 17.1 per nm² at 2.09–2.24 Å, Sr–N 10.3 per nm² at 2.39–2.94 Å, V–Mg 3.4 per nm² at 2.65 Å", "structure": {"cell_A": [[2.906, 5.034, 0.0], [-5.813, 0.0, 0.0], [0.0, 0.0, 60.48]], "symbols": "Mg N N Mo Mo N N Mg Mg N N Mo Mo N N Mg Mg N N Mo Mo N N Mg Mg N N Mo Mo N N Mg Mg N N Mo Mo N N Mg Mg N N Mo Mo N N Mg Mg N N Mo Mo N N Mg Mg N N Mo Mo N N Mg Mg N N Mo Mo N N Mg Mg N N Mo Mo N N Mg Sr O O O V O Sr O V O O O Sr Sr O O O V O Sr O V O O O Sr Sr O O O V O Sr O V O O O Sr", "substrate_atoms": 80, "positions_from_the_learned_potential_A": [[-2.9, 0.04, 7.67], [-1.45, 4.21, 8.84], [-2.9, 1.66, 8.91], [-1.45, 0.85, 10.15], [-2.91, 3.34, 10.08], [-1.45, 4.18, 11.39], [-2.91, 1.69, 11.43], [0.0, 5.03, 12.72], [-1.45, 2.52, 12.73], [-1.45, 0.84, 14.07], [-2.91, 3.36, 14.07], [-1.45, 4.19, 15.36], [-2.91, 1.68, 15.36], [-1.45, 0.84, 16.65], [-2.91, 3.36, 16.65], [-2.91, -0.0, 17.99], [-1.45, 2.52, 17.99], [-1.45, 4.19, 19.32], [-2.91, 1.68, 19.32], [-1.45, 0.84, 20.61], [-2.91, 3.36, 20.61], [-1.45, 4.19, 21.9], [-2.91, 1.68, 21.9], [-2.91, -0.0, 23.24], [-1.45, 2.52, 23.24], [-1.45, 0.84, 24.57], [-2.91, 3.36, 24.57], [-1.45, 4.19, 25.86], [-2.91, 1.68, 25.86], [-1.45, 0.84, 27.16], [-2.91, 3.36, 27.16], [-2.91, 0.0, 28.48], [-1.45, 2.51, 28.48], [-1.46, 4.2, 29.8], [-2.91, 1.67, 29.83], [-1.46, 0.84, 31.11], [-2.91, 3.36, 31.07], [-1.46, 4.12, 32.33], [-2.94, 1.66, 32.42], [-1.46, 2.1, 33.82], [0.0, 0.04, 7.67], [1.46, 4.21, 8.84], [0.0, 1.66, 8.91], [-4.36, 0.85, 10.15], [0.0, 3.34, 10.08], [1.45, 4.18, 11.39], [0.0, 1.69, 11.43], [-2.9, 5.03, 12.72], [1.45, 2.52, 12.73], [-4.36, 0.84, 14.07], [0.0, 3.36, 14.07], [1.45, 4.19, 15.36], [0.0, 1.68, 15.36], [-4.36, 0.84, 16.65], [0.0, 3.36, 16.65], [0.0, 0.0, 17.99], [1.45, 2.52, 17.99], [1.45, 4.19, 19.32], [0.0, 1.68, 19.32], [-4.36, 0.84, 20.61], [0.0, 3.36, 20.61], [1.45, 4.19, 21.9], [0.0, 1.68, 21.9], [0.0, 0.0, 23.24], [1.45, 2.52, 23.24], [-4.36, 0.84, 24.57], [0.0, 3.36, 24.57], [1.45, 4.19, 25.86], [0.0, 1.68, 25.86], [-4.36, 0.84, 27.16], [0.0, 3.36, 27.16], [-0.0, 0.0, 28.48], [1.45, 2.52, 28.49], [1.45, 4.2, 29.78], [0.0, 1.67, 29.83], [-4.36, 0.81, 31.13], [-0.01, 3.36, 31.08], [1.45, 4.27, 32.27], [0.03, 1.66, 32.42], [1.45, 2.8, 33.47], [-1.4, 2.17, 52.81], [2.66, 5.0, 52.35], [-0.07, 4.27, 52.35], [-3.88, 2.27, 52.37], [1.51, 3.84, 51.81], [-1.41, 2.15, 50.55], [-4.3, 0.5, 50.45], [1.5, 3.82, 50.12], [-1.4, 2.16, 48.87], [-2.71, 1.16, 48.36], [0.12, 1.53, 48.36], [-1.62, 3.8, 48.37], [1.51, 3.84, 47.74], [-4.31, 0.49, 46.45], [-0.11, 3.19, 45.8], [-2.93, 2.77, 45.8], [-1.16, 0.54, 45.8], [-1.4, 2.17, 45.26], [-4.31, 0.48, 44.05], [1.51, 3.84, 43.81], [-1.41, 2.17, 43.58], [-4.31, 0.49, 42.37], [-2.69, 4.5, 41.83], [0.13, 4.91, 41.83], [-4.55, 2.12, 41.83], [-1.4, 2.17, 41.18], [1.51, 3.84, 39.89], [-3.02, 1.51, 39.03], [-0.03, 1.1, 39.1], [-1.18, 3.92, 39.3], [-4.32, 0.45, 38.62], [1.3, 3.65, 37.47], [-1.33, 2.41, 37.3], [-4.37, 0.12, 36.94], [1.42, 3.99, 35.84], [0.07, 3.14, 35.0], [-3.02, 3.11, 35.06], [-1.41, 0.63, 35.36], [-4.45, 0.15, 34.52]], "relaxed_positions_A": [[-2.9, 0.04, 7.67], [-1.45, 4.21, 8.84], [-2.9, 1.66, 8.91], [-1.45, 0.85, 10.15], [-2.91, 3.34, 10.08], [-1.45, 4.18, 11.39], [-2.91, 1.69, 11.43], [0.0, 5.03, 12.72], [-1.45, 2.52, 12.73], [-1.45, 0.84, 14.07], [-2.91, 3.36, 14.07], [-1.45, 4.19, 15.36], [-2.91, 1.68, 15.36], [-1.45, 0.84, 16.65], [-2.91, 3.36, 16.65], [-2.91, 0.0, 17.99], [-1.45, 2.52, 17.99], [-1.45, 4.19, 19.32], [-2.91, 1.68, 19.32], [-1.45, 0.84, 20.61], [-2.91, 3.36, 20.61], [-1.45, 4.19, 21.9], [-2.91, 1.68, 21.9], [-2.91, 0.0, 23.24], [-1.45, 2.52, 23.24], [-1.45, 0.84, 24.57], [-2.91, 3.36, 24.57], [-1.45, 4.19, 25.86], [-2.91, 1.68, 25.86], [-1.45, 0.84, 27.16], [-2.91, 3.36, 27.16], [-2.91, -0.0, 28.51], [-1.45, 2.51, 28.51], [-1.45, 4.19, 29.82], [-2.91, 1.66, 29.85], [-1.45, 0.83, 31.14], [-2.91, 3.36, 31.09], [-1.45, 4.1, 32.35], [-2.95, 1.66, 32.43], [-1.46, 2.15, 33.79], [0.0, 0.04, 7.67], [1.46, 4.21, 8.84], [0.0, 1.66, 8.91], [-4.36, 0.85, 10.15], [0.0, 3.34, 10.08], [1.45, 4.18, 11.39], [0.0, 1.69, 11.43], [-2.9, 5.03, 12.72], [1.45, 2.52, 12.73], [-4.36, 0.84, 14.07], [0.0, 3.36, 14.07], [1.45, 4.19, 15.36], [0.0, 1.68, 15.36], [-4.36, 0.84, 16.65], [0.0, 3.36, 16.65], [0.0, 0.0, 17.99], [1.45, 2.52, 17.99], [1.45, 4.19, 19.32], [0.0, 1.68, 19.32], [-4.36, 0.84, 20.61], [0.0, 3.36, 20.61], [1.45, 4.19, 21.9], [0.0, 1.68, 21.9], [0.0, 0.0, 23.24], [1.45, 2.52, 23.24], [-4.36, 0.84, 24.57], [0.0, 3.36, 24.57], [1.45, 4.19, 25.86], [0.0, 1.68, 25.86], [-4.36, 0.84, 27.16], [0.0, 3.36, 27.16], [0.0, -0.0, 28.51], [1.45, 2.51, 28.51], [1.45, 4.2, 29.81], [0.0, 1.66, 29.85], [-4.36, 0.8, 31.15], [0.0, 3.36, 31.1], [1.46, 4.25, 32.29], [0.04, 1.66, 32.44], [1.45, 2.79, 33.49], [-1.39, 2.19, 52.74], [2.66, 5.03, 52.27], [-0.07, 4.29, 52.28], [-3.88, 2.3, 52.3], [1.51, 3.87, 51.74], [-1.4, 2.18, 50.48], [-4.3, 0.53, 50.38], [1.51, 3.85, 50.05], [-1.4, 2.19, 48.8], [-2.71, 1.19, 48.29], [0.12, 1.56, 48.29], [-1.62, 3.82, 48.3], [1.51, 3.87, 47.66], [-4.3, 0.51, 46.38], [-0.11, 3.22, 45.73], [-2.93, 2.79, 45.73], [-1.15, 0.56, 45.73], [-1.4, 2.19, 45.19], [-4.31, 0.51, 43.98], [1.51, 3.87, 43.74], [-1.4, 2.19, 43.51], [-4.3, 0.51, 42.3], [-2.69, 4.52, 41.76], [0.13, 4.94, 41.76], [-4.55, 2.14, 41.76], [-1.4, 2.19, 41.11], [1.51, 3.87, 39.82], [-3.02, 1.54, 39.05], [-0.04, 1.12, 39.12], [-1.18, 3.95, 39.3], [-4.32, 0.48, 38.61], [1.27, 3.65, 37.46], [-1.31, 2.45, 37.23], [-4.38, 0.16, 36.95], [1.42, 4.04, 35.83], [0.06, 3.19, 35.0], [-3.02, 3.14, 35.06], [-1.39, 0.68, 35.36], [-4.45, 0.17, 34.47]], "largest_force_eV_per_A": 0.035}, "notes_on_the_results": {"warnings": ["Alone, the slab of MgMoN₂ has states deep in its gap, as a face that isn't fully reconstructed does. Its bare levels, the dipole and the work may therefore be far from a real surface's, and so may the line-up where the crystals hardly bond.", "In r²SCAN's narrower gaps the two crystals' bands overlap, so charge that passes between them may make the offsets too small.", "In the joined cell, through much of the slab of Sr₃V₂O₈, some distances between neighbours have changed by about 0.3 Å beyond any strain, so it may no longer have the structure that is named."]}, "run_times": ["structure search with the learned potential PET-MAD and D3 (119 atoms): 674 s on 16 vCPUs (AMD EPYC).", "r²SCAN+rVV10 potentials and edges of a bulk crystal in our DFT code, 2 runs (8 to 13 atoms): 4 to 11 s each on 16 vCPUs (AMD EPYC).", "HSE06 band edges of a bulk crystal in our DFT code, 2 runs (8 to 13 atoms): 5 to 22 s each on 16 vCPUs (AMD EPYC).", "r²SCAN+rVV10 relaxation of a slab in our DFT code, 3 runs (39 to 119 atoms): 55 to 1,263 s each on 16 vCPUs (AMD EPYC, Intel Xeon).", "r²SCAN+rVV10 single point of a slab in our DFT code, 3 runs (39 to 119 atoms): 20 to 252 s each on 16 vCPUs (AMD EPYC)."]}